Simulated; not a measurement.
{"material": "P-4m2 InGaAs₂(100) [zincblende (110)] on I-43d Sc₄C₃(110)", "family": "junctions of semiconductors and insulators", "design": {"substrate": "Sc4C3", "film": "InGaAs2", "fit": 1}, "method": "One abrupt interface between two stoichiometric slabs in vacuum, at 0 K, with the film strained to the substrate. Indices are on the axes of each space group's standard setting. Each crystal was relaxed beforehand in r²SCAN+rVV10 in VASP. The learned potential PET-MAD ranked its faces and endings, and with D3 chose the arrangement, and but for magnetic metals and some other magnets set the film's thinning and inner displacements and each slab's far face, which DFT holds as they are. r²SCAN+rVV10 in our DFT code (PAW, 480 eV, dipole correction) relaxed up to 6 Å on each side of the interface, and the same atoms of each slab alone, for up to three pairs of endings. The values are those of the pair with the highest work of separation less the cost of its two cuts, which is the potential's less what the bare slabs gain in DFT. That pair's bare substrate is then looked up in a table, made once beforehand, of the slabs that this library's calculations relaxed for the same cut of that face. The lowest in the same cell and on the same k-mesh is taken, unless one on another mesh, or in a smaller cell that tiles this one, is clearly lower. Any with more paired anions is passed over. The table's slab is run as it stands, in this cell and on this k-mesh, and here it's 0.20 J/m² lower than the search's own. So the work of separation, the substrate's bare levels and the dipole are that slab's. The bare film is the search's own, and may not be its lowest. The field that carries the joined cell's band edges to the interface is still fitted with the search's own slab. Band edges are those of the unstrained bulk crystals in HSE06, plus any spin–orbit shift, lined up by the atoms' potentials in each slab's middle, and followed to the interface along any field there. The spin–orbit shifts of InGaAs₂ are from r²SCAN in VASP.", "check_against_measurements": {"summary": "The valence offsets were compared with published measurements on 103 pairs, whatever face was measured, and the conduction offsets on 40, many of them derived from measured gaps. They were 0.91 and 0.93 eV off (root mean square). Half of the valence offsets were within 0.38 eV, but 19 missed by over 1 eV, and the worst by 3.9 eV. Sorted afterwards, those with a face that is said to be made neutral by a partly filled plane, or with a warning of a field, did no better than predicting no change, and those with a gap of over 6 eV were about 1.2 eV off. The work and the dipole are unchecked. About a fifth of the library was added after this comparison: most of its magnets, ordered alloys and semimetals, every crystal of over 24 atoms, and those with Pr, Nd or a noble gas.", "properties": {"valence offset": {"bar": "missed, with a mean error in a change of 0.92 eV, against a bar of 0.35 and 1.76 for predicting no change", "least_change_taken_as_resolved": "0.95 eV"}, "conduction offset": {"bar": "missed, with a mean error in a change of 0.70 eV, against a bar of 0.35 and 1.42 for predicting no change", "least_change_taken_as_resolved": "0.95 eV"}}}, "warnings": ["Under this face, InGaAs₂'s ordered cell has planes with unlike shares of In and Ga, where a random alloy's are alike. So its bare levels and the values belong to this ordering and ending, and needn't be the alloy's.", "InGaAs₂ is a small ordered cell, which stands for a crystal whose mixed atoms are usually disordered. Its gap and band edges may differ from a random one's by a few tenths of an eV.", "Nothing tests how far the two crystals would react in time, or whether this interface could be grown. Other faces, endings or oxygen contents can give very different values."], "caution": "Some of these results are doubtful; see the notes after them.", "substrate": {"formula": "Sc4C3", "space_group": "I-43d", "lattice_lengths_A": [7.194, 7.194, 7.194], "face": "(110)", "cells_in_the_ending": 1, "outer_planes_before_relaxing": "Sc, Sc at 0.5 Å, C at 1.1 Å, C at 1.8 Å (the cut goes through a plane of Sc₂, and leaves it partly filled, with Sc)", "on_the_relaxed_bare_face": "each element's outermost atom lies at a depth of 0.0 Å for Sc and 0.9 Å for C", "hse06_gap_eV": 0.97, "r2scan_rvv10_gap_without_spin_orbit_coupling_eV": 0.53, "spin_orbit_coupling_included": false, "bare_ionisation_energy_eV": null, "bare_electron_affinity_eV": null}, "film": {"formula": "InGaAs2", "space_group": "P-4m2", "lattice_lengths_A": [4.129, 4.129, 5.929], "face": "(100)", "cells_in_the_ending": 1, "outer_planes_before_relaxing": "GaAs, InAs at 2.1 Å", "on_the_relaxed_bare_face": "each element's outermost atom lies at a depth of 0.0 Å for As, 0.8 Å for Ga and 2.2 Å for In", "note": "The lattice lengths are the unstrained crystal's, and the bare levels the strained film's.", "hse06_gap_eV": 0.56, "r2scan_rvv10_gap_without_spin_orbit_coupling_eV": 0.33, "spin_orbit_coupling_included": true, "bare_ionisation_energy_eV": 5.18, "bare_electron_affinity_eV": 4.62}, "fit": "3 cells of InGaAs₂(100) on 2 of Sc₄C₃(110), with [011] along [001], in 73.2 Å² and 198 atoms; the film is strained by +0.6% and −0.9% in the plane and +0.4% along its normal", "values": {"valence_offset_eV": -0.84, "conduction_offset_eV": -1.25, "work_of_separation_J_per_m2": 2.01, "shortest_distance_across_A": 1.97, "interface_dipole_eV": null, "alignment": "a broken gap (type III), with the lower conduction edge in InGaAs₂ and the higher valence edge in Sc₄C₃"}, "standard_errors": {"valence_offset_eV": 0.2, "conduction_offset_eV": 0.2, "interface_dipole_eV": null}, "definitions": {"valence_offset_eV": "The film's valence edge less the substrate's.", "conduction_offset_eV": "The film's conduction edge less the substrate's.", "work_of_separation_J_per_m2": "The energy to part the interface into two relaxed slabs, with the film still strained.", "shortest_distance_across_A": "The shortest distance between an atom of the substrate and one of the film.", "interface_dipole_eV": "How far joining raises the film's levels against the substrate's, from where a common vacuum level puts them.", "standard_errors": "Rough allowances for tied endings, a field in a slab, charge in r²SCAN's bands or a semimetal's gap on the k-mesh. They aren't statistical, and leave out the method's own error."}, "search": ["the learned potential PET-MAD, with D3's dispersion, relaxed 128 placings of 4 pairs of endings, and has a work of separation of 2.28 J/m² for this one, against its own bare slabs", "Sc₄C₃ ends, before relaxing and in one cell of its face, in Sc, Sc at 0.5 Å, C at 1.1 Å, C at 1.8 Å (the cut goes through a plane of Sc₂, and leaves it partly filled, with Sc)", "InGaAs₂ ends, before relaxing and in one cell of its face, in GaAs, InAs at 2.1 Å", "InGaAs₂'s indices are on its ordered cell's axes, and its (100) is the (110) face of its parent zincblende"], "other_endings": ["with Sc₄C₃ ending in Sc, ScC at 0.6 Å, C at 1.3 Å, ScC at 2.0 Å (the cut goes through a plane of Sc₂, and leaves it partly filled, with Sc), the search's own cells rank 0.14 J/m² behind in the same DFT, and that pair was taken no further", "with InGaAs₂ ending in InAs, GaAs at 2.1 Å, the search's own cells rank 0.26 J/m² behind in the same DFT, and that pair was taken no further"], "bonding": "shortest distance across 1.97 Å (Ga–C, the film's atom first); contacts within 1.17 times their covalent radii and 0.7 Å of both atoms' shortest: Ga–C 5.5 per nm² at 1.97–2.06 Å, Ga–Sc 2.7 per nm² at 2.63–2.71 Å, As–Sc 13.7 per nm² at 2.68–3.21 Å, In–Sc 2.7 per nm² at 3.30–3.39 Å", "structure": {"cell_A": [[4.153, 5.874, 0.0], [-8.307, 5.874, 0.0], [0.0, 0.0, 60.48]], "symbols": "Sc Sc C C C Sc Sc Sc Sc C C C Sc Sc Sc Sc C C C Sc Sc Sc Sc C C C Sc Sc Sc Sc C C C Sc Sc Sc Sc C C C Sc Sc Sc Sc C C C Sc Sc Sc Sc C C C Sc Sc Sc Sc C C C Sc Sc Sc Sc C C C Sc Sc Sc Sc C C C Sc Sc Sc Sc C C C Sc Sc Sc Sc C C C Sc Sc Sc Sc C C C Sc Sc Sc Sc C C C Sc Sc Sc Sc C C C Sc Sc Sc Sc C C C Sc Sc Sc Sc C C C Sc Sc In As Ga As In As Ga As In As Ga As In As Ga As In As Ga As In As Ga As In As Ga As In As Ga As In As Ga As In As Ga As In As Ga As In As Ga As In As Ga As In As Ga As In As Ga As In As Ga As In As Ga As In As Ga As", "substrate_atoms": 126, "positions_from_the_learned_potential_A": [[1.48, 2.6, 6.76], [-4.03, 6.43, 7.06], [-0.37, 2.0, 7.49], [-5.68, 7.38, 8.16], [2.66, 4.79, 8.57], [-7.93, 6.17, 8.81], [-3.72, 8.85, 9.05], [1.46, 3.02, 9.46], [-4.98, 6.1, 9.86], [-0.54, 4.74, 10.08], [-0.53, 1.44, 10.6], [-5.76, 8.48, 11.32], [-4.92, 10.56, 11.35], [0.21, 3.8, 11.92], [-7.07, 6.74, 11.87], [-3.94, 7.64, 12.38], [1.56, 5.51, 12.5], [-1.56, 4.41, 13.14], [0.52, 1.84, 13.77], [2.29, 3.23, 13.9], [-5.82, 5.87, 14.41], [-2.7, 5.87, 14.41], [-0.83, 3.23, 14.92], [-4.67, 7.71, 15.05], [1.56, 4.41, 15.68], [-1.56, 5.51, 16.32], [1.25, 1.76, 16.44], [-3.94, 6.75, 16.95], [-4.98, 9.69, 16.95], [0.21, 4.7, 17.46], [-0.52, 2.57, 17.59], [-5.71, 7.34, 18.23], [2.6, 4.77, 18.86], [0.21, 0.29, 18.99], [-3.74, 8.81, 19.5], [1.45, 2.94, 19.5], [-4.98, 6.17, 20.01], [-0.52, 4.77, 20.13], [-0.52, 1.47, 20.77], [-5.71, 8.44, 21.4], [3.32, 4.7, 21.53], [0.21, 3.82, 22.04], [-7.06, 6.75, 22.04], [-3.94, 7.64, 22.55], [1.56, 5.51, 22.68], [-1.56, 4.41, 23.31], [0.52, 1.84, 23.95], [-6.02, 9.09, 24.1], [-5.8, 5.86, 24.56], [-2.75, 5.88, 24.6], [-0.87, 3.23, 25.13], [-4.69, 7.7, 25.29], [1.54, 4.4, 25.86], [-1.57, 5.51, 26.42], [-7.07, 7.6, 26.52], [-3.78, 6.82, 27.38], [-4.99, 9.59, 27.21], [0.16, 4.8, 27.62], [-0.52, 2.67, 27.65], [-5.76, 7.41, 28.28], [2.13, 4.52, 28.93], [1.05, 2.65, 29.36], [-5.5, 6.32, 30.1], [-0.6, 8.47, 6.76], [2.2, 6.43, 7.06], [-2.45, 7.87, 7.49], [0.55, 7.38, 8.16], [-3.57, 4.79, 8.57], [-1.7, 6.17, 8.81], [-1.64, 2.98, 9.05], [-0.61, 8.9, 9.46], [1.25, 6.1, 9.86], [-2.61, 10.61, 10.08], [-2.6, 7.32, 10.6], [-3.68, 2.61, 11.32], [-2.84, 4.69, 11.35], [-1.87, 9.67, 11.92], [-0.84, 6.74, 11.87], [-1.87, 1.76, 12.38], [-4.67, 5.51, 12.5], [-3.63, 10.28, 13.14], [-1.56, 7.71, 13.77], [-3.94, 3.23, 13.9], [0.41, 5.87, 14.41], [3.53, 5.87, 14.41], [-2.91, 9.11, 14.92], [-2.6, 1.84, 15.05], [-4.67, 4.41, 15.68], [-3.63, 11.38, 16.32], [-0.83, 7.64, 16.44], [2.29, 6.75, 16.95], [-2.91, 3.82, 16.95], [-6.02, 4.7, 17.46], [-2.6, 8.44, 17.59], [0.52, 7.34, 18.23], [-3.63, 4.77, 18.86], [-1.87, 6.17, 18.99], [-1.66, 2.94, 19.5], [-0.63, 8.81, 19.5], [1.25, 6.17, 20.01], [-2.6, 10.65, 20.13], [-2.6, 7.34, 20.77], [-3.63, 2.57, 21.4], [-2.91, 4.7, 21.53], [-1.87, 9.69, 22.04], [-0.83, 6.75, 22.04], [-1.87, 1.76, 22.55], [-4.67, 5.51, 22.68], [-3.63, 10.28, 23.31], [-1.56, 7.71, 23.95], [-3.93, 3.22, 24.07], [0.4, 5.84, 24.58], [3.5, 5.86, 24.53], [-2.93, 9.1, 25.13], [1.54, 7.68, 25.29], [-4.6, 4.43, 25.8], [-3.71, 11.35, 26.35], [-0.78, 7.62, 26.53], [2.47, 6.65, 27.16], [-2.95, 3.89, 27.18], [-6.06, 4.84, 27.49], [-2.43, 8.58, 27.54], [0.74, 7.4, 28.58], [-4.36, 4.76, 29.01], [-1.04, 8.56, 29.36], [1.33, 6.0, 30.29], [-6.76, 6.72, 53.09], [2.17, 3.27, 53.72], [-5.09, 9.51, 51.51], [3.8, 6.05, 51.47], [-7.15, 6.58, 49.37], [1.98, 3.2, 49.39], [-5.07, 9.51, 47.31], [3.81, 6.04, 47.31], [-7.15, 6.59, 45.24], [1.95, 3.2, 45.24], [-5.07, 9.51, 43.17], [3.81, 6.04, 43.17], [-7.15, 6.59, 41.1], [1.95, 3.2, 41.09], [-5.07, 9.51, 39.02], [3.81, 6.04, 39.02], [-7.15, 6.59, 36.95], [1.95, 3.2, 36.95], [-5.06, 9.53, 34.87], [3.8, 6.07, 34.9], [-7.05, 6.72, 32.98], [2.14, 3.32, 32.68], [-4.74, 9.86, 30.29], [0.0, 0.45, 30.72], [-1.22, 8.68, 53.09], [-4.76, 5.23, 53.72], [-3.71, 5.6, 51.51], [-3.12, 8.01, 51.47], [-1.61, 8.54, 49.37], [-4.95, 5.15, 49.39], [-3.69, 5.59, 47.31], [-3.11, 8.0, 47.31], [-1.62, 8.55, 45.24], [-4.97, 5.16, 45.24], [-3.69, 5.59, 43.17], [-3.11, 8.0, 43.17], [-1.62, 8.55, 41.1], [-4.97, 5.16, 41.09], [-3.69, 5.59, 39.02], [-3.11, 8.0, 39.02], [-1.62, 8.55, 36.95], [-4.97, 5.16, 36.95], [-3.74, 5.58, 34.85], [-3.15, 7.98, 34.92], [-1.71, 8.44, 32.84], [-4.9, 5.05, 32.71], [-3.2, 5.15, 30.55], [-3.23, 7.88, 30.71], [0.16, 4.76, 53.09], [0.78, 7.19, 53.72], [-2.33, 1.68, 51.51], [-1.73, 4.09, 51.47], [-0.22, 4.62, 49.37], [0.59, 7.11, 49.39], [-2.3, 1.67, 47.31], [-1.72, 4.08, 47.31], [-0.23, 4.63, 45.24], [0.57, 7.12, 45.24], [-2.3, 1.67, 43.17], [-1.72, 4.08, 43.17], [-0.23, 4.63, 41.1], [0.57, 7.12, 41.09], [-2.3, 1.67, 39.02], [-1.72, 4.08, 39.02], [-0.23, 4.63, 36.95], [0.57, 7.12, 36.95], [-2.36, 1.67, 34.84], [-1.77, 4.07, 34.91], [-0.07, 4.66, 33.09], [0.61, 7.19, 32.7], [-1.73, 2.47, 29.25], [-0.99, 4.43, 30.58]], "relaxed_positions_A": [[1.48, 2.6, 6.76], [-4.03, 6.43, 7.06], [-0.37, 2.0, 7.49], [-5.68, 7.38, 8.16], [2.66, 4.79, 8.57], [-7.93, 6.17, 8.81], [-3.72, 8.85, 9.05], [1.46, 3.02, 9.46], [-4.98, 6.1, 9.86], [-0.54, 4.74, 10.08], [-0.53, 1.44, 10.6], [-5.76, 8.48, 11.32], [-4.92, 10.56, 11.35], [0.21, 3.8, 11.92], [-7.07, 6.74, 11.87], [-3.94, 7.64, 12.38], [1.56, 5.51, 12.5], [-1.56, 4.41, 13.14], [0.52, 1.84, 13.77], [2.29, 3.23, 13.9], [-5.82, 5.87, 14.41], [-2.7, 5.87, 14.41], [-0.83, 3.23, 14.92], [-4.67, 7.71, 15.05], [1.56, 4.41, 15.68], [-1.56, 5.51, 16.32], [1.25, 1.76, 16.44], [-3.94, 6.75, 16.95], [-4.98, 9.69, 16.95], [0.21, 4.7, 17.46], [-0.52, 2.57, 17.59], [-5.71, 7.34, 18.23], [2.6, 4.77, 18.86], [0.21, 0.29, 18.99], [-3.74, 8.81, 19.5], [1.45, 2.94, 19.5], [-4.98, 6.17, 20.01], [-0.52, 4.77, 20.13], [-0.52, 1.47, 20.77], [-5.71, 8.44, 21.4], [3.32, 4.7, 21.53], [0.21, 3.82, 22.04], [-7.06, 6.75, 22.04], [-3.94, 7.64, 22.55], [1.56, 5.51, 22.68], [-1.56, 4.41, 23.31], [0.52, 1.84, 23.95], [-6.02, 9.1, 24.11], [-5.8, 5.86, 24.56], [-2.74, 5.88, 24.6], [-0.88, 3.23, 25.12], [-4.69, 7.7, 25.3], [1.56, 4.42, 25.88], [-1.57, 5.51, 26.43], [-7.06, 7.6, 26.51], [-3.77, 6.82, 27.35], [-4.96, 9.6, 27.25], [0.16, 4.79, 27.61], [-0.52, 2.65, 27.65], [-5.75, 7.4, 28.29], [2.16, 4.53, 28.98], [1.07, 2.66, 29.36], [-5.49, 6.32, 30.09], [-0.6, 8.47, 6.76], [2.2, 6.43, 7.06], [-2.45, 7.87, 7.49], [0.55, 7.38, 8.16], [-3.57, 4.79, 8.57], [-1.7, 6.17, 8.81], [-1.64, 2.98, 9.05], [-0.61, 8.9, 9.46], [1.25, 6.1, 9.86], [-2.61, 10.61, 10.08], [-2.6, 7.32, 10.6], [-3.68, 2.61, 11.32], [-2.84, 4.69, 11.35], [-1.87, 9.67, 11.92], [-0.84, 6.74, 11.87], [-1.87, 1.76, 12.38], [-4.67, 5.51, 12.5], [-3.63, 10.28, 13.14], [-1.56, 7.71, 13.77], [-3.94, 3.23, 13.9], [0.41, 5.87, 14.41], [3.53, 5.87, 14.41], [-2.91, 9.11, 14.92], [-2.6, 1.84, 15.05], [-4.67, 4.41, 15.68], [-3.63, 11.38, 16.32], [-0.83, 7.64, 16.44], [2.29, 6.75, 16.95], [-2.91, 3.82, 16.95], [-6.02, 4.7, 17.46], [-2.6, 8.44, 17.59], [0.52, 7.34, 18.23], [-3.63, 4.77, 18.86], [-1.87, 6.17, 18.99], [-1.66, 2.94, 19.5], [-0.63, 8.81, 19.5], [1.25, 6.17, 20.01], [-2.6, 10.65, 20.13], [-2.6, 7.34, 20.77], [-3.63, 2.57, 21.4], [-2.91, 4.7, 21.53], [-1.87, 9.69, 22.04], [-0.83, 6.75, 22.04], [-1.87, 1.76, 22.55], [-4.67, 5.51, 22.68], [-3.63, 10.28, 23.31], [-1.56, 7.71, 23.95], [-3.93, 3.23, 24.06], [0.42, 5.84, 24.58], [3.51, 5.85, 24.53], [-2.95, 9.1, 25.12], [1.53, 7.69, 25.3], [-4.6, 4.43, 25.81], [-3.68, 11.35, 26.36], [-0.78, 7.63, 26.48], [2.46, 6.64, 27.14], [-2.96, 3.88, 27.19], [-6.05, 4.83, 27.48], [-2.44, 8.57, 27.54], [0.75, 7.38, 28.6], [-4.38, 4.72, 29.06], [-1.1, 8.51, 29.33], [1.28, 6.0, 30.28], [-6.72, 6.73, 53.14], [2.21, 3.28, 53.77], [-5.05, 9.52, 51.56], [3.84, 6.06, 51.51], [-7.11, 6.59, 49.42], [2.02, 3.21, 49.44], [-5.03, 9.52, 47.36], [3.85, 6.05, 47.36], [-7.12, 6.6, 45.29], [1.99, 3.21, 45.29], [-5.03, 9.52, 43.21], [3.85, 6.05, 43.21], [-7.12, 6.6, 41.14], [1.99, 3.21, 41.14], [-5.03, 9.52, 39.07], [3.85, 6.05, 39.07], [-7.12, 6.6, 37.0], [1.99, 3.21, 37.0], [-5.03, 9.54, 34.91], [3.85, 6.09, 34.94], [-7.04, 6.74, 32.98], [2.17, 3.34, 32.74], [-4.75, 9.88, 30.37], [0.01, 0.47, 30.72], [-1.19, 8.69, 53.14], [-4.72, 5.24, 53.77], [-3.67, 5.61, 51.56], [-3.08, 8.02, 51.51], [-1.57, 8.55, 49.42], [-4.91, 5.16, 49.44], [-3.65, 5.6, 47.36], [-3.07, 8.01, 47.36], [-1.58, 8.56, 45.29], [-4.93, 5.17, 45.29], [-3.65, 5.6, 43.21], [-3.07, 8.01, 43.21], [-1.58, 8.56, 41.14], [-4.93, 5.17, 41.14], [-3.65, 5.6, 39.07], [-3.07, 8.01, 39.07], [-1.58, 8.56, 37.0], [-4.93, 5.17, 37.0], [-3.69, 5.6, 34.9], [-3.11, 8.0, 34.98], [-1.7, 8.44, 32.87], [-4.87, 5.06, 32.77], [-3.27, 5.03, 30.65], [-3.27, 7.9, 30.79], [0.2, 4.78, 53.14], [0.82, 7.2, 53.77], [-2.29, 1.69, 51.56], [-1.69, 4.1, 51.51], [-0.18, 4.63, 49.42], [0.63, 7.12, 49.44], [-2.26, 1.69, 47.36], [-1.68, 4.09, 47.36], [-0.19, 4.64, 45.29], [0.61, 7.13, 45.29], [-2.26, 1.69, 43.21], [-1.68, 4.09, 43.21], [-0.19, 4.64, 41.14], [0.61, 7.13, 41.14], [-2.26, 1.69, 39.07], [-1.68, 4.09, 39.07], [-0.19, 4.64, 37.0], [0.61, 7.13, 37.0], [-2.33, 1.68, 34.88], [-1.74, 4.08, 34.96], [-0.06, 4.66, 33.09], [0.63, 7.19, 32.75], [-1.7, 2.44, 29.26], [-1.01, 4.43, 30.58]], "largest_force_eV_per_A": 0.068}, "notes_on_the_results": {"warnings": ["Alone, the slab of Sc₄C₃ has states deep in its gap, as a face that isn't fully reconstructed does. Its bare levels, the dipole and the work may therefore be far from a real surface's, and so may the line-up where the crystals hardly bond.", "In r²SCAN's narrower gaps the two crystals' bands overlap, so charge that passes between them may make the offsets too small.", "The joined cell has rearranged, moving an atom of Ga in InGaAs₂ by 1.8 Å, and another search could end elsewhere.", "Alone, the slab of Sc₄C₃ has rearranged, moving an atom of C by 3.3 Å. Its bare levels are that slab's, and the work is measured against it.", "The method joins the film to the table's slab again only where under 0.5 J/m² of work is left, so this joined cell is the search's own, and may not be the lowest. A lower one would have a higher work, and could have another line-up and dipole.", "The comparison with measurements had each search's own bare slabs and joined cell, so it doesn't test a work that is found this way."], "why_null": "Values of bare_ionisation_energy_eV, bare_electron_affinity_eV and interface_dipole_eV that aren't known to be sound are left out."}, "run_times": ["structure search with the learned potential PET-MAD and D3 (198 atoms): 1,340 s on 16 vCPUs (AMD EPYC).", "r²SCAN+rVV10 potentials and edges of a bulk crystal in our DFT code, 2 runs (4 to 14 atoms): 6 to 11 s each on 16 vCPUs (AMD EPYC, Intel Xeon).", "HSE06 band edges of a bulk crystal in our DFT code, 2 runs (4 to 14 atoms): 7 to 14 s each on 16 vCPUs (AMD EPYC).", "r²SCAN+rVV10 relaxation of a slab in our DFT code, 6 runs (72 to 198 atoms): 60 to 1,455 s each on 16 vCPUs (AMD EPYC, Intel Xeon).", "r²SCAN+rVV10 single point of a slab in our DFT code, 3 runs (126 to 198 atoms): 347 to 2,504 s each on 16 vCPUs (AMD EPYC, Intel Xeon).", "r²SCAN+rVV10 relaxation of a slab in our DFT code (126 atoms): 574 s on 16 vCPUs (AMD EPYC).", "r²SCAN+rVV10 single point of a slab in our DFT code, 4 runs (72 to 198 atoms): 57 to 736 s each on 16 vCPUs (AMD EPYC, Intel Xeon).", "r²SCAN+rVV10 single point of the table's slab in our DFT code (126 atoms): 163 s on 16 vCPUs (Intel Xeon).", "HSE06 band edges of Sc₄C₃, at listed points and over the zone, in our DFT code (14 atoms): 19 s on 16 vCPUs (Intel Xeon).", "HSE06 band edges of InGaAs₂, at listed points and over the zone, in our DFT code (4 atoms): 11 s on 16 vCPUs (Intel Xeon)."]}